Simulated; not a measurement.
{"formula": "Mg2Ag5Al5", "space_group": "Pmmm", "property": "orbital make-up of the electronic states", "method": {"name": "r²SCAN, with Löwdin's projections of the states", "program": "our DFT code", "known_error": "In our tests on 61 crystals, our DFT code and VASP agreed within 0.05 eV on a centre and 1 point on a share nine times in ten, but another choice of orbitals often changes a share by 10 to 60% of itself, and typically moves a centre by 0.1 eV, or by 0.3 for an early metal's d and 0.7 for a metal's p."}, "notes": ["Our DFT code projects the states on free atoms' orbitals, made orthogonal by Löwdin's method, and our own script averages over energy, so counts and shares are approximate.", "A shell's centre is the mean energy of the middle 80% of its filled states, over all its element's atoms, and its marks are the means around their 10% and 90% points. Its count includes its share of the bonds, so a formally empty shell has one too.", "Energies are from the Fermi level, and states are counted down to −12 eV, or −17 for Al 3p. A shell may have gaps between its marks, so its centre is a mean and needn't be a level. Weight in a distant band can pull a mark far out, and the centre too.", "Densities of states are of both spins, and are converged to about 5%, except beside narrow peaks and in dips. Those at the Fermi level are averaged over about 0.1 eV, so beside a steep edge they take in its tail.", "The rest of the states lies in shells that aren't named, such as most elements' outer s, or in no orbital, as between the atoms. Most metals' empty p shells aren't projected on, so their neighbours' counts and shares take in part of that weight."], "caution": "The crystal's structure or ground state is in some doubt; see the notes after the results.", "values": {"filled_shells": {"Ag 4d": {"electrons_per_atom": 9.8, "centre_eV": -5.95, "lower_mark_eV": -7.0, "upper_mark_eV": -4.7}, "Al 3p": {"electrons_per_atom": 2.8, "centre_eV": -3.68, "lower_mark_eV": -7.7, "upper_mark_eV": -0.7}}, "states_at_the_fermi_level_per_eV_per_atom": 0.29, "mean_states_per_eV_per_atom_in_ranges_from_the_fermi_level": {"−1.5 to 0 eV": 0.28, "−0.3 to 0 eV": 0.3, "0 to 0.3 eV": 0.28, "0 to 1.5 eV": 0.29}, "shares_at_the_fermi_level_percent": {"Al 3p": 53, "Ag 4d": 7, "the rest": 39}, "states_at_the_fermi_level_per_eV_per_atom_of_its_element": {"Ag 4d": 0.052, "Al 3p": 0.37}}, "structure": {"cell": {"a": 4.451, "b": 5.319, "c": 9.273}, "sites": [["Mg", "1a", 0, 0, 0], ["Mg", "1g", 0, 0.5, 0.5], ["Ag", "1d", 0.5, 0, 0.5], ["Ag", "2q", 0, 0, 0.3163], ["Ag", "2r", 0, 0.5, 0.1648], ["Al", "1f", 0.5, 0.5, 0], ["Al", "4v", 0.5, 0.2529, 0.2551]], "relaxed_in": "r²SCAN", "starting_structure": "a guess, made by putting other elements into another crystal's structure, and relaxing or resizing it with learned potentials"}, "ground_state": {"method": "r²SCAN", "program": "our DFT code", "energy_above_hull_meV_per_atom": 103, "magnetic_order": "none"}, "notes_on_the_results": {"notes": ["Within 1.5 eV of the Fermi level the density of states, per eV and atom and averaged over about 0.1 eV, is highest (0.42) at the upper end of that range. Within 1.5 eV of the Fermi level it is lowest (0.21) at +0.85 eV.", "The remaining notes are on the crystal's structure and ground state.", "Learned potentials relaxed some other structures of this formula and put them higher, and DFT didn't calculate them, so one may still be lower."]}, "run_times": {"this_property": ["Our DFT code, r²SCAN single point with density of states (12 atoms, 224 k-points, 1,365-point k-mesh for the density of states): 14 s on 16 vCPUs (AMD EPYC)."]}}